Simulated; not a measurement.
{"series": "Adsorption of substituted benzenes on bare C54-TiSi₂(001)", "what_changes": "the substituent", "about": "These values are gathered from the members' own records, and the series may have further members that aren't given here. A pair of members is compared in the methods that have both. The methods disagree on it if two put it in opposite orders, each by more than any stated margin, and it's otherwise too close to tell if one is within that margin. Signs are counted likewise. A percentage is null where the mean size is within the margin. Agreement between methods doesn't show that they're right.", "quantities": [{"quantity": "adsorption energy, in eV", "methods_and_checks": ["Plane-wave PAW DFT, with one adsorbate in a periodic slab's cell. A learned potential proposed the poses, r²SCAN+rVV10 relaxed the best, and the other functionals took its lowest structure, which they relaxed again on metals and left as it was elsewhere, so another form may be lower in them. Each value is for the lowest structure found in which the adsorbate stays whole, counted from the clean slab and the free adsorbate, and is negative for binding. A member that reacted in every start, or in effect in its lowest structure, is missing. Reactions weren't searched for and no barrier was calculated, so a member with no remark on a lower product may be only metastable too. Members can also differ in their cell, as each one's coverage shows, and unlike surfaces in their slab's thickness and in how fully they're ended."], "members": [{"member": "C6H6", "note": "0.6 per nm²; C partly bonded to the surface's Ti at 2.77 Å; counted from a metastable form of the clean slab; its class is unchecked against measurements", "r²SCAN+rVV10": -0.75, "rev-vdW-DF2": -0.7}, {"member": "aniline", "note": "0.6 per nm²; N bonded to the surface's Ti at 2.30 Å, with 2 Si–Si and 2 Si–Ti bonds of the slab opened; counted from a metastable form of the clean slab; its class is unchecked against measurements", "r²SCAN+rVV10": -1.75, "rev-vdW-DF2": -1.62, "optB88-vdW": -1.87}, {"member": "phenol", "note": "0.6 per nm²; O bonded to the surface's Ti at 2.19 Å; counted from a metastable form of the clean slab; its class is unchecked against measurements", "r²SCAN+rVV10": -1.37, "rev-vdW-DF2": -1.33, "optB88-vdW": -1.32}], "agreement": {"margin": 0.05, "all methods": {"on_each_member's_sign": {"agree": 3, "disagree": 0}, "on_each_pair's_order": {"agree": 3, "disagree": 0}}, "rev-vdW-DF2 against r²SCAN+rVV10": {"on_each_member's_sign": {"agree": 3, "disagree": 0}, "on_each_pair's_order": {"agree": 3, "disagree": 0}, "mean_difference": 0.0733, "mean_absolute_difference_as_percent_of_the_mean_size": 5.7, "mean_absolute_difference_in_changes_between_members_as_percent_of_their_mean_size": 9.0}, "optB88-vdW against r²SCAN+rVV10": {"on_each_member's_sign": {"agree": 2, "disagree": 0}, "on_each_pair's_order": {"agree": 1, "disagree": 0}, "mean_difference": -0.035, "mean_absolute_difference_as_percent_of_the_mean_size": 5.4, "mean_absolute_difference_in_changes_between_members_as_percent_of_their_mean_size": 44.7}}}]}